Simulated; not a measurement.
{"film": "amorphous Ga₂O₃", "defect": "an added N₂ molecule", "series": "N₂ molecules in amorphous Ga₂O₃, from site to site", "method": "Plane-wave PAW DFT in our DFT code, at the one k-point (¼, ¼, ¼) and at the film's own fixed lattice. r²SCAN found the structures, with the middle of a smooth cutoff at 330 eV in the searches and then at 540 eV. HSE06, DD-PBE0 and HISS are single points at those structures, at 510 eV. DD-PBE0 has 1/ε∞ = 0.307 of exact exchange, by the film's calculated ε∞, and HISS is a double range-separated hybrid. An even number of electrons was relaxed without spin, and then tested for a lower magnetic state in r²SCAN, but not in the hybrids. \"HSE06, relaxed\" is no single point, but has each structure converged again in HSE06. At each charge DFT relaxed starting structures about the site. Where a first round of those gave a form of the wanted sort, with an even number of electrons, a learned potential proposed more. The lowest form of that sort was taken, which needn't be the lowest in the cell. Where hops were searched, it then settled, step by step, into any lower minimum that it reaches with its charge kept, either over less than 0.2 eV or, if that minimum is no hop away, by a way no higher than its lowest hop. The film wasn't annealed about it. Only whole, neutral N₂ was searched. The first starts lay within about 3.5 Å of the chosen O, and were followed wherever they relaxed to. No dispersion correction was added, which would lower a molecule's energy in the film. Its turning and rattling are treated as harmonic vibrations, which is crude in a wide void. A hop moves the defect by over 1.5 Å, or changes which anions are bonded to each other. It keeps its charge all the way, and in r²SCAN has a barrier back of at least 0.15 eV. Ways on which the charge leaves for a band weren't aimed at, and don't count. A hop may only cross the void that it's in, and leaving that can take several times as much, so the lowest doesn't show how mobile it is. It starts beside its cell's widest void, so the barriers to leaving that are probably higher than those between narrower places. A hop's barrier is r²SCAN's highest saddle over the start, with no zero-point energy or correction for images. Where it has several, those within 0.1 eV of that one were tested too, and some lower ones, as where its prefactor is large. Its rate adds the waiting time over any of them that lengthens the wait by a quarter or more in some method. An untested one may still be the slowest. A rate is along that one way, and counts no time in any minimum but the start. A hop's end may fall further. A single hop may be undone, so these aren't the activation energies of diffusion. Climbing-image nudged elastic bands (NEBs) ran towards the likeliest neighbouring minima. A saddle was sought at each hump, and any that converged was relaxed down both sides, until saddles, or NEBs with no hump, joined the two ends, or a few rounds had run. The lowest hops found are given, with each sort of end in turn. Rates are from harmonic transition-state theory with quantum modes and no thermal expansion, times Skodje and Truhlar's tunnelling factor for a parabolic barrier. A prefactor is one saddle's rate divided by exp(−barrier/kT), so it includes the zero-point energy, which the barrier leaves out. Every method's rate has r²SCAN's prefactor, in which any other mode within 15 cm⁻¹ of zero counts as 15. The modes are the whole cell's, at the lower cutoff. Structures and charges are r²SCAN's. A way that was still unjoined after a few rounds of NEBs was dropped, unless those put it under every joined hop, in which case more were run. In, Ga and Zn count as bonded to O, F or N within 2.65, 2.35 and 2.5 Å, and to Cl within 0.35 more. Two anions are bonded within 2.1 Å, or 2.3 with Cl. A metal's count of O leaves out an added O₂. Its bond to O is broken or made if it passes that length by 0.15 Å on both sides.", "film's_making": "The film is modelled by 8 cubic, periodic and stoichiometric cells of 180 atoms, with no surface and no hydrogen of their own. A learned potential cooled each from a melt, at 10 K/ps from 1,900 to 700 K, at no pressure. r²SCAN relaxed the cells to zero pressure, though a cube keeps a shear stress of about 1 GPa, and aged them: it put a vacancy (neutral, and +2) or a proton at each O, or a hydride beside each metal atom, relaxed, undid that and relaxed again, and kept any form that was over 0.04 eV lower with no O–O or metal–metal bond. A wider search can still find lower ones. A sputtered or ALD film isn't made so, and its structure may differ.", "known_errors": "At 14 sites of seven such defects in two compositions, r²SCAN's search was repeated with about twice the starts and paths. Two, of F and Cl in an O's place, found lower starts and hadn't ended. Of the others' 14 lowest barriers, eight stayed within 0.05 eV, and six fell, by 3 to 23%, so a lower hop is often missed. Converged again in cells four times as large, in r²SCAN at the lower cutoff, 13 barriers moved by 0.06 eV (root mean square; 4% of their mean), and one of them by about 20%. Another, which moves 26 atoms, didn't converge there. At the same structures, 94 r²SCAN barriers, none of them O₂'s, differed in VASP by 0.05 eV (root mean square; 4% of their mean), and the oxide ion's by 9%. Against the RPA at the same structures, 131 barriers of F, Cl, N₂ and the oxide ion differed by 8% in r²SCAN, 4% in HSE06, 5% in DD-PBE0 and 14% in HISS (root mean squares, over their mean of 1.3 eV). These defects' prefactors weren't tested, and nor was the harmonic approximation.", "lab_check": "We know of no measured barrier or rate that is surely this defect's, so these values are unchecked.", "cell": {"atoms": "Ga72 O108", "side_Å": 12.88, "film's_density_g/cm³": 5.26}, "site": "cell 2, site 154, an O that was chosen beside its cell's widest void", "charges": [{"charge": "0", "start": {"it_is": "an N₂ molecule", "bonds": ["N–N at 1.092 Å"], "its_anions": [{"atom": "N", "its_metals_(and_how_many_O_each_has)": "none", "Bader_charge_e": -0.03}, {"atom": "N", "its_metals_(and_how_many_O_each_has)": "none", "Bader_charge_e": -0.01}]}, "search": "12 relaxations at neighbouring places, 10 NEBs and 2 saddles, some of which may be the same", "hops": [{"hop": "N₂ moves to another place", "its_move_Å": 5.42, "saddles_on_the_way": 2, "film's_change": {"furthest_move": "N by 5.44 Å", "move_over_0.5_Å": "2 N, 1 O and 1 Ga", "bonds_broken": "1 Ga–O", "bonds_made": "1 Ga–O"}, "saddle": {"its_unstable_mode_moves_most": "N", "bonds": ["N–N at 1.103 Å"], "its_anions": [{"atom": "N", "its_metals_(and_how_many_O_each_has)": "none", "Bader_charge_e": -0.06}, {"atom": "N", "its_metals_(and_how_many_O_each_has)": "none", "Bader_charge_e": -0.08}], "atoms_within_3.5_Å_of_the_moving_N_xyz": "N 0.00 0.00 0.00; N 0.88 0.32 0.58; O -0.01 1.81 -1.60; O -1.48 0.03 1.96; Ga -1.64 1.59 0.97; O 0.91 -1.45 -1.80; Ga 0.68 0.38 -2.52; Ga 1.95 -1.80 -0.32; Ga -0.15 -1.15 2.49; O 1.35 -1.85 1.56; O -0.15 2.73 0.93; Ga 1.18 2.64 -0.47; O -2.49 1.45 -0.64; O 2.73 2.11 0.27; O -3.28 -1.14 -0.07; O 2.47 0.89 -2.29", "imaginary_wavenumber_cm⁻¹": 98}, "end": {"it_is": "an N₂ molecule", "bonds": ["N–N at 1.092 Å"], "its_anions": [{"atom": "N", "its_metals_(and_how_many_O_each_has)": "none", "Bader_charge_e": -0.02}, {"atom": "N", "its_metals_(and_how_many_O_each_has)": "Ga at 2.11 Å (4 O)", "Bader_charge_e": -0.11}]}, "end_over_the_start_eV": {"r²SCAN": 2.17, "HSE06": 2.25, "DD-PBE0": 2.23, "HISS": 2.26, "HSE06, relaxed": 2.24}, "barrier_eV": {"r²SCAN": 3.85, "HSE06": 3.95, "DD-PBE0": 3.97, "HISS": 4.09, "HSE06, relaxed": 3.94}, "barrier's_range_across_methods": {"eV": 0.24, "percent_of_their_mean": 6}, "zero-point_change_eV": 0.03, "rates": {"100 °C": {"prefactor_THz": 0.41, "log10_of_the_rate_per_second": {"r²SCAN": -40.4, "HSE06": -41.7, "DD-PBE0": -42.0, "HISS": -43.6, "HSE06, relaxed": -41.6}, "range_in_decades": 3.2}, "250 °C": {"prefactor_THz": 0.43, "log10_of_the_rate_per_second": {"r²SCAN": -25.5, "HSE06": -26.4, "DD-PBE0": -26.6, "HISS": -27.8, "HSE06, relaxed": -26.3}, "range_in_decades": 2.3}, "400 °C": {"prefactor_THz": 0.43, "log10_of_the_rate_per_second": {"r²SCAN": -17.2, "HSE06": -17.9, "DD-PBE0": -18.1, "HISS": -19.0, "HSE06, relaxed": -17.9}, "range_in_decades": 1.8}}}]}], "note_on_the_runs": "A run of rough relaxations has up to four, with the time of all and the steps of the longest.", "run_times": ["rough r²SCAN relaxations of a search, in our DFT code, 3 runs (182 atoms): 780 to 2,141 s each on 4 vCPUs (AMD EPYC, Intel Xeon).", "rough r²SCAN bands, with their saddles and descents, in our DFT code, 10 runs (182 atoms): 442 to 2,740 s each on 4 vCPUs (AMD EPYC, Intel Xeon).", "r²SCAN saddle search and single point, in our DFT code (182 atoms): 790 s on 8 vCPUs (Intel Xeon).", "single points in HSE06, DD-PBE0, HISS, with the search for lower states, in our DFT code, 2 runs (182 atoms): 45 to 57 s each on one H100.", "HSE06 saddle search and single point, in our DFT code (182 atoms): 31 s on one H100.", "r²SCAN relaxation and single point, in our DFT code (182 atoms): 1,368 s on 8 vCPUs (Intel Xeon).", "HSE06 relaxation and single point, in our DFT code (182 atoms): 20 s on one H100.", "the whole cell's rough r²SCAN force constants, by finite differences, in our DFT code, 2 runs (182 atoms): 222 to 264 s each on one H100."]}